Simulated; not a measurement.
{"property": "segregation of a dopant, solute or vacancy to a planar fault", "host": "Hf", "host_structure": "hcp", "fault": "I2 stacking fault on (0 0 0 1)", "guest": "interstitial B", "series": ["Interstitials at the I2 stacking fault on (0 0 0 1) in hcp Hf"], "definition": "A segregation energy is that of the cell with the guest at a site, less that with it at the reference, 12.7 Å from the fault's middle. A negative one means that the fault binds the guest.", "method": "r²SCAN, with plane waves and PAW, in a fixed periodic cell of 120 sites, in which the faults lie 25 Å apart and the guest 11.1 Å from its images. The learned potential PET-MAD, which knows no charge, relaxed 11 starts, in the empty spheres near the fault and far from it. r²SCAN relaxed every atom from 4 starts, among them the potential's lowest forms, keeping each start's symmetry. The plane waves faded out smoothly about a cutoff of 330 eV, with Gaussian smearing of 0.2 eV, and energies are taken to zero width. It was relaxed on 3×3×1 k-points, and its energy is on 6×6×2. The DFT code's search for lower electronic states ran on each final structure, on the coarser mesh, and included magnetic ones. PBEsol and RPBE repeated the main sites as single points on r²SCAN's structures, at 300 and 300 eV. The structures were scaled by 0.989 for PBEsol and 1.012 for RPBE, which brings the pure host to that functional's own volume. There is no spin–orbit coupling, and no vibration or temperature. Neighbours are listed out to 3.81 Å, or to 1.22 times the nearest one's distance if that is more.", "known_errors": "These segregation energies haven't been checked against measurements. Wider or longer cells, or denser k-meshes, moved the energies of ten substitutional solutes in nonmagnetic elemental metals by 0.005 eV (5%) on average, and at most by 0.02. Larger cells weren't tried in compounds. A search with three times the starts and no symmetry changed one of 13 cases drawn at random, none of them an interstitial, by over 0.01 eV. That was Ni in TiN, by 0.06, which can leave its site in several directions. A metal's expansion is an estimate, corrected by the finer mesh's stress and a guessed stiffness, and can differ by 0.05 Å from its relaxed structure's.", "segregation_energy_on_the_lowest_site_found_in_the_fault's_own_layers_eV": {"r2SCAN": -0.532, "PBEsol": -0.442, "RPBE": -0.454}, "agreement": "The methods agree on the sign. They span 0.09, or 19% of their mean size.", "sites": [{"height_ang": 0.0, "segregation_energy_eV": {"r2SCAN": -0.532, "PBEsol": -0.442, "RPBE": -0.454}, "r2SCAN": {"neighbours_ang": "6 Hf at 2.335", "segregation_on_the_coarser_mesh_eV": -0.519}}, {"height_ang": -2.49, "segregation_energy_eV": {"r2SCAN": -0.374}, "r2SCAN": {"neighbours_ang": "3 Hf at 2.315, 3 Hf at 2.332", "segregation_on_the_coarser_mesh_eV": -0.349}}, {"height_ang": -3.83, "segregation_energy_eV": {"r2SCAN": 1.884}, "r2SCAN": {"neighbours_ang": "3 Hf at 2.158, 2 Hf at 2.384, 3 Hf at 3.623", "segregation_on_the_coarser_mesh_eV": 1.895}}, {"height_ang": 12.67, "role": "the reference", "stands_at_eV": 0.0, "r2SCAN": {"neighbours_ang": "6 Hf at 2.300"}}], "relaxation_volume_at_the_reference_from_the_cell's_pressure_r2SCAN_ang3": 10.5, "clean_fault_r2SCAN": {"energy_mJ_per_m2": 346, "expansion_along_the_normal_ang": 0.1, "volume_for_each_site_ang3": 22.45}, "perfect_crystal_r2SCAN": {"space_group": "P6_3/mmc (194)", "unstrained_cell_to_which_the_indices_refer": {"a_ang": 3.198, "b_ang": 3.198, "c_ang": 5.047, "alpha": 90.0, "beta": 90.0, "gamma": 120.0}, "bulk_modulus_at_fixed_shape_and_sites_GPa": 110}, "structures_r2SCAN": {"about": "The atoms are those nearest the guest, in Å from it, with z along the fault's normal.", "cell_ang": [[9.596, -5.54, 0.0], [0.0, 11.08, 0.0], [-1.599, -0.923, 25.337]], "at_a_height_of_0.0_ang": ["B 0.000 0.000 0.000", "Hf -1.655 -0.956 1.341", "Hf -1.657 0.954 -1.341", "Hf 0.002 1.912 1.341", "Hf -0.002 -1.912 -1.341", "Hf 1.657 -0.954 1.341", "Hf 1.655 0.956 -1.341", "Hf 0.000 0.000 -3.906", "Hf 0.000 0.000 3.906", "Hf 3.258 -1.881 -1.315", "Hf 0.000 -3.762 1.315", "Hf 0.000 3.762 -1.315", "Hf -3.258 1.881 1.315", "Hf -3.259 -1.882 -1.315", "Hf 3.259 1.882 1.315", "Hf 1.613 2.774 3.842", "Hf 3.209 0.010 3.842", "Hf -1.613 -2.774 -3.842", "Hf 1.614 -2.774 -3.842", "Hf 1.595 -2.785 3.842", "Hf -3.209 -0.010 -3.842", "Hf -1.595 2.785 -3.842", "Hf -1.614 2.774 3.842", "Hf 1.597 2.786 -3.842", "Hf 3.212 -0.010 -3.842", "Hf -1.597 -2.786 3.842", "Hf -3.212 0.010 3.842", "Hf 4.784 0.927 -1.285", "Hf -3.195 -3.680 1.285", "Hf 3.195 3.680 -1.285"], "at_the_reference": ["B 0.000 0.000 0.000", "Hf -0.001 1.870 1.340", "Hf 1.618 -0.936 1.340", "Hf 0.001 -1.870 -1.340", "Hf -1.618 0.936 -1.340", "Hf -1.620 -0.935 1.340", "Hf 1.620 0.935 -1.340", "Hf 3.216 1.857 1.297", "Hf -3.216 -1.857 -1.297", "Hf -0.001 -3.716 1.297", "Hf 3.218 -1.857 -1.297", "Hf -3.218 1.857 1.297", "Hf 0.001 3.716 -1.297", "Hf 1.611 0.930 3.819", "Hf -1.611 -0.930 -3.819", "Hf 0.000 -1.859 3.819", "Hf 1.610 -0.930 -3.819", "Hf -1.610 0.930 3.819", "Hf 0.000 1.859 -3.819", "Hf 3.204 3.696 -1.268", "Hf 4.803 0.927 -1.268", "Hf -3.204 -3.696 1.268", "Hf -1.601 4.622 1.268", "Hf 1.601 -4.622 -1.268", "Hf 3.202 -3.697 1.268", "Hf -3.202 3.697 -1.268", "Hf -4.803 -0.927 1.268", "Hf 3.225 1.862 -3.811", "Hf -3.225 -1.862 3.811", "Hf -0.001 -3.725 -3.810"]}, "run_times": ["r²SCAN relaxation of the perfect crystal, in the DFT code (2 atoms): 20 s on 8 vCPUs (AMD EPYC).", "r²SCAN relaxation of a fault, with single points of it and of the perfect crystal, in the DFT code (10 atoms): 717 s on 16 vCPUs (Intel Xeon).", "a search of a guest's sites and forms on the learned potential PET-MAD (120 atoms): 60 s on 16 vCPUs (AMD EPYC).", "r²SCAN runs of the wide cell without a guest, in the DFT code, 2 runs (120 atoms): 557 to 1,050 s each on 16 vCPUs (Intel Xeon).", "r²SCAN relaxation and single point of a guest at one site, in the DFT code, 4 runs (121 atoms): 1,880 to 6,631 s each on 16 vCPUs (Intel Xeon, Intel Xeon 6975P-C).", "PBEsol search for the perfect crystal's volume, in the DFT code (2 atoms): 12 s on 8 vCPUs (Intel Xeon).", "PBEsol single points on r²SCAN's structures, in the DFT code, 2 runs (121 atoms): 691 to 758 s each on 16 vCPUs (Intel Xeon 6975P-C).", "RPBE search for the perfect crystal's volume, in the DFT code (2 atoms): 15 s on 8 vCPUs (Intel Xeon).", "RPBE single points on r²SCAN's structures, in the DFT code, 2 runs (121 atoms): 775 to 1,058 s each on 16 vCPUs (Intel Xeon 6975P-C)."]}